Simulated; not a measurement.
{"step": "SiH3I* → SiH3* + I*", "face": "TiSi(210)", "method": "r²SCAN+rVV10 single points in two plane-wave PAW programs, our DFT code and VASP 6.6.1 (at 600 eV, mostly on its GW or hard potentials, with real-space projectors and from a rough start in RPBE), on a saddle and the minima on its two sides, as rev-vdW-DF2 made them from a learned potential's path. They share the slab of 64 atoms, the k-mesh and the smearing. Both values are without spin, so that they can be compared. rev-vdW-DF2 found no moment at the saddle, though r²SCAN may have a lower, magnetic state. The minima needn't be the lowest states of the reactants and products, and a star marks what is adsorbed. This tests the programs, and says nothing of the functional's own error.", "bonded": {"before": "Si to 1 Si and 2 Ti; H to 1 Ti (×2); I to 1 Ti", "top": "Si to 1 Si and 2 Ti; H to 1 Ti (×2); I to 1 Ti", "after": "Si to 1 Si and 2 Ti; H to 1 Ti (×2); I to 1 Ti"}, "top_above_the_minimum_before_it_eV": {"our DFT code": 0.012, "VASP": 0.009, "difference": "0.003 eV, of values near zero"}, "top_above_the_minimum_after_it_eV": {"our DFT code": 0.09, "VASP": 0.099, "difference": "0.009 eV, of values near zero"}, "run_times": ["r²SCAN+rVV10 single point on a slab in our DFT code, with a search for lower electronic states, 3 runs (69 atoms): 91 to 156 s each on 16 vCPUs (AMD EPYC, Intel Xeon)."]}